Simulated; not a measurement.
{"material": "R-3m Sb(0001) on I4₁/a AgTcO₄(001)", "family": "metals on semiconductors and insulators", "design": {"substrate": "AgTcO4", "film": "Sb", "fit": 1}, "method": "One abrupt interface between two stoichiometric slabs in vacuum, at 0 K, with the film strained to the substrate. Indices are on the axes of each space group's standard setting. Each crystal was relaxed beforehand in r²SCAN+rVV10 in VASP. The learned potential PET-MAD ranked its faces and endings, and with D3 chose the arrangement, and but for magnetic metals and some other magnets set the film's thinning and inner displacements and each slab's far face, which DFT holds as they are. r²SCAN+rVV10 in our DFT code (PAW, 480 eV, dipole correction) relaxed up to 6 Å on each side of the interface, and the same atoms of each slab alone, for up to three pairs of endings. The values are those of the pair with the highest work of separation less the cost of its two cuts, which is the potential's less what the bare slabs gain in DFT. Band edges are those of the unstrained bulk crystals in HSE06, plus any spin–orbit shift from r²SCAN in VASP, lined up by the atoms' potentials in each slab's middle, and followed to the interface along any field there.", "check_against_measurements": {"summary": "The barriers were compared with published measurements on 249 pairs, whatever face was measured and with a pair's two barriers related by its measured gap, and were 0.45 eV off for electrons and 0.53 for holes (root mean square), with the largest misses on wide gaps. Their differences between two substrates under one metal beat predicting none, though for electrons only narrowly without the gaps of over 5 eV, but those between two metals on one substrate didn't: they were 0.44 eV off against 0.38, though 70% of those measured at 0.2 eV or more had the right sign. The works were compared with those of 62 pairs, mostly from liquid drops on ceramics or glass and then raised by 28% (the median by which the solid metals' calculated surface energies exceed their liquids' measured surface tensions), and were 0.76 J/m² too high on average, most of all on nitrides, SiC and diamond, and their differences were worse than predicting none (1.04 against 0.54 J/m²). The dipole is unchecked. Where two metals' barriers were calculated to differ by 0.65 eV or more, the measured difference was typically a third of that, so a ranking of metals is the calculation's, and may not hold in real contacts. The 25 electron barriers that were calculated at 0.6 eV or less, with 1.5 eV or more for holes, were 0.5 eV too low on average. About a fifth of the library was added after this comparison: most of its magnets, ordered alloys and semimetals, every crystal of over 24 atoms, and those with Pr, Nd or a noble gas. Eleven electron barriers with those metals, seven of them Cr's, were then 0.77 eV off, or 0.43 without Cr on BN, which was 2.2 eV too low. Three more were stopped unfinished.", "properties": {"electron barrier": {"bar": "missed, with an error in a change of substrate of 0.63 eV, against a bar of 0.40 and 1.31 for predicting no change", "least_change_taken_as_resolved": "0.65 eV"}, "hole barrier": {"bar": "missed, with an error in a change of substrate of 0.80 eV, against a bar of 0.40 and 1.71 for predicting no change", "least_change_taken_as_resolved": "0.8 eV"}}, "failed": {"a barrier's change between two metals on one substrate": "an error of 0.44 eV, against a bar of 0.40 and 0.38 for predicting no change", "work of separation": "an error in a change of 1.04 J/m², against a bar of 0.45 and 0.54 for predicting no change"}}, "known_limit": "Against measurements of liquid metals on crystals with a gap, this method's works of separation did worse than predicting no change. They are those of ideal, clean faces, and can be many times the measured ones, above all on diamond, SiC and nitrides. Our DFT code often warns that a k-mesh, which is shifted off Γ, lacks the crystal's symmetry. For 107 bulk crystals with that warning, the HSE06 gaps were within 0.1 eV of VASP's. Its effect on the slabs is untested.", "warnings": ["Nothing tests how far the two crystals would react in time, or whether this interface could be grown. Other faces, endings or oxygen contents can give very different values."], "caution": "Some of these results are doubtful; see the notes after them.", "substrate": {"formula": "AgTcO4", "space_group": "I4_1/a", "lattice_lengths_A": [5.227, 5.227, 11.446], "face": "(001)", "cells_in_the_ending": 1, "outer_planes_before_relaxing": "O₂, AgTc at 1.0 Å, O₂ at 1.9 Å, O₂ at 2.9 Å", "on_the_relaxed_bare_face": "each element's outermost atom lies at a depth of 0.0 Å for O, 1.0 Å for Tc and 1.1 Å for Ag", "hse06_gap_eV": 2.52, "r2scan_rvv10_gap_without_spin_orbit_coupling_eV": 1.58, "spin_orbit_coupling_included": true, "bare_ionisation_energy_eV": 7.93, "bare_electron_affinity_eV": 5.42}, "film": {"formula": "Sb", "space_group": "R-3m", "lattice_lengths_A": [4.33, 4.33, 11.337], "face": "(0001)", "cells_in_the_ending": 1, "outer_planes_before_relaxing": "Sb, Sb at 1.5 Å", "note": "The lattice lengths are the unstrained crystal's, and the bare levels the strained film's.", "bare_work_function_eV": 4.36}, "fit": "5 cells of Sb(0001) on 3 of AgTcO₄(001), with [10-10] along [110], in 82.0 Å² and 184 atoms; the film is strained by +2.4% and −1.4% in the plane and −0.7% along its normal", "values": {"electron_barrier_eV": 0.26, "hole_barrier_eV": 2.26, "work_of_separation_J_per_m2": 0.42, "shortest_distance_across_A": 2.82, "interface_dipole_eV": -1.31}, "standard_errors": {"electron_barrier_eV": 0.2, "hole_barrier_eV": 0.2, "interface_dipole_eV": 0.2}, "definitions": {"electron_barrier_eV": "The substrate's conduction edge less the Fermi level.", "hole_barrier_eV": "The Fermi level less the substrate's valence edge.", "work_of_separation_J_per_m2": "The energy to part the interface into two relaxed slabs, with the film still strained.", "shortest_distance_across_A": "The shortest distance between an atom of the substrate and one of the film.", "interface_dipole_eV": "How far joining raises the film's levels against the substrate's, from where a common vacuum level puts them.", "standard_errors": "Rough allowances for tied endings, a field in a slab, charge in r²SCAN's bands or a semimetal's gap on the k-mesh. They aren't statistical, and leave out the method's own error."}, "search": ["the learned potential PET-MAD, with D3's dispersion, relaxed 32 placings, and has a work of separation of 0.44 J/m² for this one", "AgTcO₄ ends, before relaxing and in one cell of its face, in O₂, AgTc at 1.0 Å, O₂ at 1.9 Å, O₂ at 2.9 Å", "Sb ends, before relaxing and in one cell of its face, in Sb, Sb at 1.5 Å"], "other_endings": [], "bonding": "shortest distance across 2.82 Å (Sb–O, the film's atom first); contacts within 1.17 times their covalent radii and 0.7 Å of both atoms' shortest: Sb–Ag 2.4 per nm² at 2.97 Å", "structure": {"cell_A": [[5.227, 5.227, 0.0], [-10.453, 5.227, 0.0], [0.0, 0.0, 50.4]], "symbols": "O O Ag Tc O O O O Ag Tc O O O O Ag Tc O O O O Ag Tc O O O O Ag Tc O O O O Ag Tc O O O O Ag Tc O O O O Ag Tc O O O O Ag Tc O O O O Ag Tc O O O O Ag Tc O O O O Ag Tc O O O O Ag Tc O O O O Ag Tc O O O O Ag Tc O O O O Ag Tc O O O O Ag Tc O O O O Ag Tc O O O O Ag Tc O O O O Ag Tc O O O O Ag Tc O O O O Ag Tc O O O O Ag Tc O O O O Ag Tc O O Sb Sb Sb Sb Sb Sb Sb Sb Sb Sb Sb Sb Sb Sb Sb Sb Sb Sb Sb Sb Sb Sb Sb Sb Sb Sb Sb Sb Sb Sb Sb Sb Sb Sb Sb Sb Sb Sb Sb Sb", "substrate_atoms": 144, "positions_from_the_learned_potential_A": [[-1.47, 6.07, 6.56], [-3.77, 9.61, 6.56], [-5.23, 7.84, 7.65], [-2.62, 5.23, 7.51], [-3.44, 6.43, 8.46], [-7.02, 4.03, 8.46], [-4.45, 9.23, 9.55], [-0.78, 6.45, 9.55], [-2.62, 7.84, 10.43], [-5.23, 5.23, 10.49], [-6.44, 4.47, 11.45], [-4.01, 5.98, 11.45], [-4.0, 8.57, 12.44], [-1.23, 7.11, 12.44], [-2.61, 5.23, 13.4], [-5.23, 7.84, 13.4], [-5.96, 3.84, 14.37], [-4.5, 6.61, 14.37], [-1.88, 6.61, 15.3], [-3.34, 9.07, 15.3], [-5.23, 5.23, 16.27], [-2.61, 7.84, 16.27], [-3.84, 7.11, 17.23], [-6.61, 3.34, 17.23], [-1.39, 5.96, 18.16], [-3.84, 9.72, 18.16], [-5.23, 7.84, 19.13], [-2.61, 5.23, 19.13], [-3.34, 6.45, 20.09], [-7.11, 4.0, 20.09], [-4.5, 9.23, 21.02], [-0.73, 6.45, 21.02], [-2.61, 7.84, 21.99], [-5.23, 5.23, 21.99], [-6.45, 4.5, 22.95], [-4.0, 5.96, 22.95], [-4.03, 8.59, 23.97], [-1.21, 7.08, 23.99], [-2.6, 5.24, 24.89], [-5.23, 7.83, 24.95], [-6.0, 3.82, 25.9], [-4.43, 6.62, 25.9], [-1.78, 6.62, 26.94], [-3.41, 9.09, 26.77], [-5.21, 5.27, 27.88], [-2.62, 7.9, 27.75], [-3.8, 7.16, 28.75], [-6.74, 3.53, 28.77], [-6.7, 6.07, 6.56], [1.46, 4.39, 6.56], [-0.0, 2.61, 7.65], [-7.84, 5.23, 7.51], [-8.67, 6.43, 8.46], [3.44, 4.03, 8.46], [0.77, 4.01, 9.55], [-6.01, 6.45, 9.55], [2.61, 2.61, 10.43], [-0.0, 0.0, 10.49], [4.01, 4.47, 11.45], [-9.23, 5.98, 11.45], [1.23, 3.34, 12.44], [-6.45, 7.11, 12.44], [-7.84, 5.23, 13.4], [0.0, 2.61, 13.4], [-5.96, 9.07, 14.37], [0.73, 1.39, 14.37], [-7.11, 6.61, 15.3], [1.88, 3.84, 15.3], [0.0, 0.0, 16.27], [2.61, 2.61, 16.27], [1.39, 1.88, 17.23], [-6.61, 8.57, 17.23], [-6.61, 5.96, 18.16], [1.39, 4.5, 18.16], [0.0, 2.61, 19.13], [-7.84, 5.23, 19.13], [-8.57, 6.45, 20.09], [3.34, 4.0, 20.09], [0.73, 4.0, 21.02], [-5.96, 6.45, 21.02], [2.61, 2.61, 21.99], [0.0, 0.0, 21.99], [4.0, 4.5, 22.95], [-9.23, 5.96, 22.95], [1.22, 3.37, 23.98], [-6.44, 7.09, 23.97], [-7.84, 5.22, 24.86], [0.0, 2.6, 24.93], [-6.02, 9.04, 25.91], [0.79, 1.39, 25.88], [-7.04, 6.56, 26.8], [1.81, 3.81, 26.98], [-5.28, 10.33, 27.89], [-7.87, 7.72, 27.78], [1.42, 1.63, 28.72], [-6.72, 8.4, 28.87], [-1.47, 0.84, 6.56], [-3.77, 4.39, 6.56], [-0.0, 7.84, 7.65], [2.61, 5.23, 7.51], [1.78, 6.43, 8.46], [-1.79, 4.03, 8.46], [-4.45, 4.01, 9.55], [-0.78, 1.23, 9.55], [-2.62, 2.61, 10.43], [-0.0, 5.23, 10.49], [-1.22, 4.47, 11.45], [1.22, 5.98, 11.45], [-4.0, 3.34, 12.44], [-1.23, 1.88, 12.44], [2.61, 5.23, 13.4], [-5.23, 2.61, 13.4], [-0.73, 3.84, 14.37], [0.73, 6.61, 14.37], [-1.88, 1.39, 15.3], [-3.34, 3.84, 15.3], [0.0, 5.23, 16.27], [-2.61, 2.61, 16.27], [1.39, 7.11, 17.23], [-1.39, 3.34, 17.23], [-1.39, 0.73, 18.16], [-3.84, 4.5, 18.16], [-5.23, 2.61, 19.13], [2.61, 5.23, 19.13], [1.88, 6.45, 20.09], [-1.88, 4.0, 20.09], [-4.5, 4.0, 21.02], [-0.73, 1.23, 21.02], [-2.61, 2.61, 21.99], [0.0, 5.23, 21.99], [-1.23, 4.5, 22.95], [1.23, 5.96, 22.95], [-4.02, 3.36, 23.95], [-1.2, 1.86, 23.95], [2.61, 5.19, 24.9], [-5.21, 2.61, 24.94], [-0.79, 3.8, 25.9], [0.81, 6.63, 25.9], [-1.78, 1.34, 26.8], [-3.42, 3.87, 26.78], [0.01, 5.23, 27.84], [-2.59, 2.61, 27.64], [1.51, 7.07, 28.72], [-1.47, 3.4, 28.7], [-0.72, 4.48, 43.84], [-1.43, 6.91, 42.34], [0.96, 6.17, 40.02], [-4.98, 3.36, 38.54], [-1.48, 6.86, 36.3], [0.94, 6.14, 34.84], [-0.83, 4.37, 32.65], [-1.5, 6.68, 31.03], [-3.86, 7.62, 43.84], [-4.57, 10.04, 42.34], [-7.4, 4.08, 40.02], [-8.12, 6.5, 38.54], [-4.62, 9.99, 36.3], [-7.42, 4.06, 34.8], [-3.99, 7.48, 32.38], [-4.74, 9.93, 30.9], [-4.9, 3.44, 43.84], [-5.62, 5.86, 42.34], [-3.22, 5.12, 40.02], [-3.93, 7.54, 38.54], [-5.66, 5.81, 36.3], [-3.26, 5.11, 34.82], [-5.07, 3.32, 32.52], [-5.72, 5.69, 30.88], [3.46, 5.53, 43.84], [-2.48, 2.73, 42.34], [-0.08, 1.99, 40.02], [-0.8, 4.41, 38.54], [-2.53, 2.68, 36.3], [-0.09, 1.95, 34.82], [3.35, 5.37, 32.54], [-2.59, 2.63, 31.19], [-8.04, 6.58, 43.84], [1.7, 3.77, 42.34], [-6.35, 8.26, 40.02], [3.38, 5.45, 38.54], [1.65, 3.72, 36.3], [-6.37, 8.24, 34.8], [-8.18, 6.46, 32.36], [1.49, 3.74, 31.04]], "relaxed_positions_A": [[-1.47, 6.07, 6.56], [-3.77, 9.61, 6.56], [-5.23, 7.84, 7.65], [-2.62, 5.23, 7.51], [-3.44, 6.43, 8.46], [-7.02, 4.03, 8.46], [-4.45, 9.23, 9.55], [-0.78, 6.45, 9.55], [-2.62, 7.84, 10.43], [-5.23, 5.23, 10.49], [-6.44, 4.47, 11.45], [-4.01, 5.98, 11.45], [-4.0, 8.57, 12.44], [-1.23, 7.11, 12.44], [-2.61, 5.23, 13.4], [-5.23, 7.84, 13.4], [-5.96, 3.84, 14.37], [-4.5, 6.61, 14.37], [-1.88, 6.61, 15.3], [-3.34, 9.07, 15.3], [-5.23, 5.23, 16.27], [-2.61, 7.84, 16.27], [-3.84, 7.11, 17.23], [-6.61, 3.34, 17.23], [-1.39, 5.96, 18.16], [-3.84, 9.72, 18.16], [-5.23, 7.84, 19.13], [-2.61, 5.23, 19.13], [-3.34, 6.45, 20.09], [-7.11, 4.0, 20.09], [-4.5, 9.23, 21.02], [-0.73, 6.45, 21.02], [-2.61, 7.84, 21.99], [-5.23, 5.23, 21.99], [-6.45, 4.5, 22.95], [-4.0, 5.96, 22.95], [-4.02, 8.58, 23.93], [-1.22, 7.09, 23.97], [-2.6, 5.24, 24.88], [-5.22, 7.83, 24.91], [-5.98, 3.83, 25.88], [-4.45, 6.61, 25.86], [-1.78, 6.62, 26.89], [-3.41, 9.08, 26.72], [-5.23, 5.26, 27.87], [-2.63, 7.89, 27.71], [-3.83, 7.16, 28.69], [-6.76, 3.51, 28.74], [-6.7, 6.07, 6.56], [1.46, 4.39, 6.56], [-0.0, 2.61, 7.65], [-7.84, 5.23, 7.51], [-8.67, 6.43, 8.46], [3.44, 4.03, 8.46], [0.77, 4.01, 9.55], [-6.01, 6.45, 9.55], [2.61, 2.61, 10.43], [-0.0, 0.0, 10.49], [4.01, 4.47, 11.45], [-9.23, 5.98, 11.45], [1.23, 3.34, 12.44], [-6.45, 7.11, 12.44], [-7.84, 5.23, 13.4], [0.0, 2.61, 13.4], [-5.96, 9.07, 14.37], [0.73, 1.39, 14.37], [-7.11, 6.61, 15.3], [1.88, 3.84, 15.3], [0.0, 0.0, 16.27], [2.61, 2.61, 16.27], [1.39, 1.88, 17.23], [-6.61, 8.57, 17.23], [-6.61, 5.96, 18.16], [1.39, 4.5, 18.16], [0.0, 2.61, 19.13], [-7.84, 5.23, 19.13], [-8.57, 6.45, 20.09], [3.34, 4.0, 20.09], [0.73, 4.0, 21.02], [-5.96, 6.45, 21.02], [2.61, 2.61, 21.99], [0.0, 0.0, 21.99], [4.0, 4.5, 22.95], [-9.23, 5.96, 22.95], [1.22, 3.37, 23.94], [-6.44, 7.1, 23.94], [-7.83, 5.22, 24.84], [0.0, 2.6, 24.9], [-6.0, 9.04, 25.89], [0.78, 1.38, 25.84], [-7.05, 6.56, 26.76], [1.82, 3.82, 26.9], [-5.27, 10.33, 27.87], [-7.88, 7.73, 27.73], [1.39, 1.67, 28.66], [-6.74, 8.4, 28.83], [-1.47, 0.84, 6.56], [-3.77, 4.39, 6.56], [-0.0, 7.84, 7.65], [2.61, 5.23, 7.51], [1.78, 6.43, 8.46], [-1.79, 4.03, 8.46], [-4.45, 4.01, 9.55], [-0.78, 1.23, 9.55], [-2.62, 2.61, 10.43], [-0.0, 5.23, 10.49], [-1.22, 4.47, 11.45], [1.22, 5.98, 11.45], [-4.0, 3.34, 12.44], [-1.23, 1.88, 12.44], [2.61, 5.23, 13.4], [-5.23, 2.61, 13.4], [-0.73, 3.84, 14.37], [0.73, 6.61, 14.37], [-1.88, 1.39, 15.3], [-3.34, 3.84, 15.3], [0.0, 5.23, 16.27], [-2.61, 2.61, 16.27], [1.39, 7.11, 17.23], [-1.39, 3.34, 17.23], [-1.39, 0.73, 18.16], [-3.84, 4.5, 18.16], [-5.23, 2.61, 19.13], [2.61, 5.23, 19.13], [1.88, 6.45, 20.09], [-1.88, 4.0, 20.09], [-4.5, 4.0, 21.02], [-0.73, 1.23, 21.02], [-2.61, 2.61, 21.99], [0.0, 5.23, 21.99], [-1.23, 4.5, 22.95], [1.23, 5.96, 22.95], [-4.02, 3.35, 23.92], [-1.21, 1.87, 23.91], [2.61, 5.19, 24.88], [-5.22, 2.62, 24.92], [-0.77, 3.8, 25.88], [0.79, 6.63, 25.88], [-1.78, 1.32, 26.75], [-3.42, 3.88, 26.75], [0.02, 5.23, 27.89], [-2.59, 2.61, 27.6], [1.53, 7.09, 28.69], [-1.46, 3.37, 28.66], [-0.71, 4.5, 43.8], [-1.42, 6.92, 42.31], [0.98, 6.19, 39.99], [-4.96, 3.38, 38.51], [-1.47, 6.87, 36.27], [0.94, 6.15, 34.78], [-0.82, 4.38, 32.67], [-1.44, 6.64, 30.96], [-3.84, 7.64, 43.8], [-4.55, 10.06, 42.31], [-7.38, 4.1, 39.99], [-8.1, 6.52, 38.51], [-4.6, 10.01, 36.27], [-7.42, 4.06, 34.76], [-3.98, 7.48, 32.25], [-4.77, 9.93, 30.78], [-4.89, 3.46, 43.8], [-5.6, 5.88, 42.31], [-3.2, 5.14, 39.99], [-3.92, 7.56, 38.51], [-5.65, 5.83, 36.27], [-3.24, 5.11, 34.78], [-5.08, 3.33, 32.47], [-5.71, 5.67, 30.77], [3.48, 5.55, 43.8], [-2.46, 2.74, 42.31], [-0.06, 2.01, 39.99], [-0.78, 4.42, 38.51], [-2.51, 2.69, 36.27], [-0.09, 1.96, 34.78], [3.36, 5.37, 32.49], [-2.57, 2.64, 31.16], [-8.02, 6.59, 43.8], [1.72, 3.79, 42.31], [-6.34, 8.28, 39.99], [3.4, 5.47, 38.51], [1.67, 3.74, 36.27], [-6.37, 8.24, 34.76], [-8.19, 6.46, 32.22], [1.45, 3.79, 30.96]], "largest_force_eV_per_A": 0.022}, "notes_on_the_results": {"warnings": ["The Fermi level has reached r²SCAN's own conduction band, whose carriers hold it back, so the barriers are less sure. The edges are read just behind the relaxed atoms.", "Sb has few states at its Fermi level, which its faces, strain or doping can therefore move, and it's calculated without spin–orbit coupling."]}, "run_times": ["structure search with the learned potential PET-MAD and D3 (184 atoms): 503 s on 16 vCPUs (AMD EPYC).", "r²SCAN+rVV10 potentials and edges of a bulk crystal in our DFT code (12 atoms): 7 s on 16 vCPUs (AMD EPYC).", "HSE06 band edges of a bulk crystal in our DFT code (12 atoms): 22 s on 16 vCPUs (Intel Xeon).", "r²SCAN+rVV10 relaxation of a slab in our DFT code, 3 runs (40 to 184 atoms): 28 to 625 s each on 16 vCPUs (AMD EPYC, Intel Xeon).", "r²SCAN+rVV10 single point of a slab in our DFT code, 2 runs (144 to 184 atoms): 229 to 405 s each on 60 vCPUs (AMD EPYC, Intel Xeon).", "r²SCAN+rVV10 single point of a slab in our DFT code (40 atoms): 52 s on 16 vCPUs (AMD EPYC)."]}